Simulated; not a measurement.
{"series": "The 180° wall on (010), with the tetragonal pattern reversed and the polar layers in register, which is locally Pbca, moving so that each oxygen stays within its own tetrahedron of cations, in bulk ZrO₂ that is strained across its polar axis", "what_changes": "the strain along b", "about": "These values are gathered from the members' own records, and the series may have further members that aren't given here. A pair of members is compared in the methods that have both. The methods disagree on it if two put it in opposite orders, each by more than any stated margin, and it's otherwise too close to tell if one is within that margin. Signs are counted likewise. A percentage is null where the mean size is within the margin. Agreement between methods doesn't show that they're right.", "quantities": [{"quantity": "the wall's energy, in mJ/m²", "methods_and_checks": ["Plane-wave PAW DFT at 0 K in the DFT code. r²SCAN+rVV10, r²SCAN and PBEsol each have their own structures, and the LDA and HSE06 are single points on the first's, scaled to their own lattices. No directly measured wall energy was found to check these against."], "members": [{"member": "−3%", "r²SCAN+rVV10": -62.5, "r²SCAN": -51.4, "PBEsol": -54.1, "LDA": -61.8, "HSE06": -42.7}, {"member": "−1.5%", "r²SCAN+rVV10": -40.9, "r²SCAN": -29.3, "PBEsol": -33.8, "LDA": -41.7, "HSE06": -21.8}, {"member": "0%", "r²SCAN+rVV10": -22.6, "r²SCAN": -10.8, "PBEsol": -16.9, "LDA": -25.4, "HSE06": -3.9}, {"member": "+1.5%", "r²SCAN+rVV10": -7.2, "r²SCAN": 4.7, "PBEsol": -3.0, "LDA": -12.5, "HSE06": 10.8}, {"member": "+3%", "r²SCAN+rVV10": 5.6, "r²SCAN": 17.8, "PBEsol": 8.3, "LDA": -2.3, "HSE06": 23.4}], "agreement": {"margin": 2.0, "all methods": {"on_each_member's_sign": {"agree": 3, "disagree": 2}, "on_each_pair's_order": {"agree": 10, "disagree": 0}}, "r²SCAN against r²SCAN+rVV10": {"on_each_member's_sign": {"agree": 4, "disagree": 1}, "on_each_pair's_order": {"agree": 10, "disagree": 0}, "mean_difference": 11.7, "mean_absolute_difference_as_percent_of_the_mean_size": 42.2, "mean_absolute_difference_in_changes_between_members_as_percent_of_their_mean_size": 1.5}, "PBEsol against r²SCAN+rVV10": {"on_each_member's_sign": {"agree": 5, "disagree": 0}, "on_each_pair's_order": {"agree": 10, "disagree": 0}, "mean_difference": 5.62, "mean_absolute_difference_as_percent_of_the_mean_size": 20.2, "mean_absolute_difference_in_changes_between_members_as_percent_of_their_mean_size": 8.4}, "LDA against r²SCAN+rVV10": {"on_each_member's_sign": {"agree": 4, "disagree": 1}, "on_each_pair's_order": {"agree": 10, "disagree": 0}, "mean_difference": -3.22, "mean_absolute_difference_as_percent_of_the_mean_size": 12.6, "mean_absolute_difference_in_changes_between_members_as_percent_of_their_mean_size": 12.8}, "HSE06 against r²SCAN+rVV10": {"on_each_member's_sign": {"agree": 4, "disagree": 1}, "on_each_pair's_order": {"agree": 10, "disagree": 0}, "mean_difference": 18.7, "mean_absolute_difference_as_percent_of_the_mean_size": 67.3, "mean_absolute_difference_in_changes_between_members_as_percent_of_their_mean_size": 3.0}}}, {"quantity": "the barrier to one step of the whole wall, in mJ/m²", "methods_and_checks": ["Plane-wave PAW DFT at 0 K in the DFT code. r²SCAN+rVV10, r²SCAN and PBEsol each have their own structures, and the LDA and HSE06 are single points on the first's, scaled to their own lattices. These barriers are for a periodic cell, and none has been checked against a measurement. In AlN eight defects' effects on one changed by 100% of their mean size, on average, in a cell of twice the area."], "members": [{"member": "−3%", "note": "The barrier counts from the wall's own form, and a band can pass a monoclinic layer that lies lower than its images show.", "r²SCAN+rVV10": 532.9, "r²SCAN": 516.1, "PBEsol": 483.9, "LDA": 487.6, "HSE06": 490.7}, {"member": "−1.5%", "note": "In PBEsol: The band passes a form that lies at least 55 meV below both its ends (6% of its height), which the values leave out. The barrier counts from the wall's own form, and a band can pass a monoclinic layer that lies lower than its images show.", "r²SCAN+rVV10": 502.9, "r²SCAN": 486.0, "PBEsol": 479.4, "LDA": 461.6, "HSE06": 463.7}, {"member": "0%", "note": "The barrier counts from the wall's own form, and a band can pass a monoclinic layer that lies lower than its images show.", "r²SCAN+rVV10": 487.0, "r²SCAN": 470.1, "PBEsol": 457.5, "LDA": 450.1, "HSE06": 447.6}, {"member": "+1.5%", "note": "The barrier counts from the wall's own form, and a band can pass a monoclinic layer that lies lower than its images show.", "r²SCAN+rVV10": 483.1, "r²SCAN": 470.9, "PBEsol": 445.9, "LDA": 444.2, "HSE06": 455.6}, {"member": "+3%", "note": "The barrier counts from the wall's own form, and a band can pass a monoclinic layer that lies lower than its images show.", "r²SCAN+rVV10": 479.7, "r²SCAN": 463.3, "PBEsol": 446.2, "LDA": 442.5, "HSE06": 459.8}], "agreement": {"margin": 2.0, "all methods": {"on_each_member's_sign": {"agree": 5, "disagree": 0}, "on_each_pair's_order": {"agree": 7, "disagree": 3}}, "r²SCAN against r²SCAN+rVV10": {"on_each_member's_sign": {"agree": 5, "disagree": 0}, "on_each_pair's_order": {"agree": 9, "disagree": 0, "too_close_to_tell": 1}, "mean_difference": -15.8, "mean_absolute_difference_as_percent_of_the_mean_size": 3.2, "mean_absolute_difference_in_changes_between_members_as_percent_of_their_mean_size": 7.8}, "PBEsol against r²SCAN+rVV10": {"on_each_member's_sign": {"agree": 5, "disagree": 0}, "on_each_pair's_order": {"agree": 9, "disagree": 0, "too_close_to_tell": 1}, "mean_difference": -34.5, "mean_absolute_difference_as_percent_of_the_mean_size": 6.9, "mean_absolute_difference_in_changes_between_members_as_percent_of_their_mean_size": 46.5}, "LDA against r²SCAN+rVV10": {"on_each_member's_sign": {"agree": 5, "disagree": 0}, "on_each_pair's_order": {"agree": 9, "disagree": 0, "too_close_to_tell": 1}, "mean_difference": -39.9, "mean_absolute_difference_as_percent_of_the_mean_size": 8.0, "mean_absolute_difference_in_changes_between_members_as_percent_of_their_mean_size": 16.6}, "HSE06 against r²SCAN+rVV10": {"on_each_member's_sign": {"agree": 5, "disagree": 0}, "on_each_pair's_order": {"agree": 7, "disagree": 3}, "mean_difference": -33.6, "mean_absolute_difference_as_percent_of_the_mean_size": 6.8, "mean_absolute_difference_in_changes_between_members_as_percent_of_their_mean_size": 44.8}}}]}